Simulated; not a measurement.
{"series": "Adsorption of the halogens on amorphous Al₂O₃ with 7.2 OH per nm²", "what_changes": "the halogen", "about": "These values are gathered from the members' own records, and the series may have further members that aren't given here. A pair of members is compared in the methods that have both. The methods disagree on it if two put it in opposite orders, each by more than any stated margin, and it's otherwise too close to tell if one is within that margin. Signs are counted likewise. A percentage is null where the mean size is within the margin. Agreement between methods doesn't show that they're right.", "quantities": [{"quantity": "adsorption energy, in eV", "methods_and_checks": ["Plane-wave PAW DFT, with one adsorbate in a periodic slab's cell. A learned potential proposed the poses, r²SCAN+rVV10 relaxed the best, and the other functionals took its lowest structure, which they relaxed again on metals and left as it was elsewhere, so another form may be lower in them. Each value is for the lowest structure found in which the adsorbate stays whole, counted from the clean slab and the free adsorbate, and is negative for binding. A member that reacted in every start, or in effect in its lowest structure, is missing. Reactions weren't searched for and no barrier was calculated, so a member with no remark on a lower product may be only metastable too. Members can also differ in their cell, as each one's coverage shows, and unlike surfaces in their slab's thickness and in how fully they're ended."], "members": [{"member": "F2", "note": "0.9 per nm²; F partly bonded to the surface's O at 1.89 Å, hydrogen-bonded; counted from a metastable form of the clean slab; the search also met a lower product of a reaction, at -4.08 eV in r²SCAN+rVV10; its class is unchecked against measurements", "r²SCAN+rVV10": -0.62, "rev-vdW-DF2": -0.79, "RPBE-D3": -0.67, "HSE06-D3": -0.03, "ωB97M-V": 0.27}, {"member": "Cl2", "note": "0.9 per nm²; Cl partly bonded to the surface's O at 2.21 Å, hydrogen-bonded, with 1 O–H bond of the slab opened; counted from a metastable form of the clean slab; its class is unchecked against measurements", "r²SCAN+rVV10": -0.78, "rev-vdW-DF2": -0.71, "RPBE-D3": -0.66, "HSE06-D3": -0.67, "ωB97M-V": -0.49}, {"member": "Br2", "note": "0.9 per nm²; Br partly bonded to the surface's O at 2.28 Å, hydrogen-bonded, with 1 O–H bond of the slab opened; counted from a metastable form of the clean slab; its class is unchecked against measurements", "r²SCAN+rVV10": -1.01, "rev-vdW-DF2": -0.9, "RPBE-D3": -0.91, "HSE06-D3": -0.99, "ωB97M-V": -0.76}], "agreement": {"margin": 0.05, "all methods": {"on_each_member's_sign": {"agree": 2, "disagree": 1}, "on_each_pair's_order": {"agree": 2, "disagree": 1}}, "rev-vdW-DF2 against r²SCAN+rVV10": {"on_each_member's_sign": {"agree": 3, "disagree": 0}, "on_each_pair's_order": {"agree": 2, "disagree": 1}, "mean_difference": 0.00333, "mean_absolute_difference_as_percent_of_the_mean_size": 14.5, "mean_absolute_difference_in_changes_between_members_as_percent_of_their_mean_size": 71.8}, "RPBE-D3 against r²SCAN+rVV10": {"on_each_member's_sign": {"agree": 3, "disagree": 0}, "on_each_pair's_order": {"agree": 2, "disagree": 0, "too_close_to_tell": 1}, "mean_difference": 0.0567, "mean_absolute_difference_as_percent_of_the_mean_size": 11.2, "mean_absolute_difference_in_changes_between_members_as_percent_of_their_mean_size": 43.6}, "HSE06-D3 against r²SCAN+rVV10": {"on_each_member's_sign": {"agree": 2, "disagree": 0, "too_close_to_tell": 1}, "on_each_pair's_order": {"agree": 3, "disagree": 0}, "mean_difference": 0.24, "mean_absolute_difference_as_percent_of_the_mean_size": 29.9, "mean_absolute_difference_in_changes_between_members_as_percent_of_their_mean_size": 146.2}, "ωB97M-V against r²SCAN+rVV10": {"on_each_member's_sign": {"agree": 2, "disagree": 1}, "on_each_pair's_order": {"agree": 3, "disagree": 0}, "mean_difference": 0.477, "mean_absolute_difference_as_percent_of_the_mean_size": 59.3, "mean_absolute_difference_in_changes_between_members_as_percent_of_their_mean_size": 164.1}}}]}